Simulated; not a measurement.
{"material": "Im-3m Nb(110) on Pbca PdSe₂(001)", "family": "metals on semiconductors and insulators", "design": {"substrate": "PdSe2", "film": "Nb", "fit": 1}, "method": "One abrupt interface between two stoichiometric slabs in vacuum, at 0 K, with the film strained to the substrate. Indices are on the axes of each space group's standard setting. Each crystal was relaxed beforehand in r²SCAN+rVV10 in VASP. The learned potential PET-MAD ranked its faces and endings, and with D3 chose the arrangement, and but for magnetic metals and some other magnets set the film's thinning and inner displacements and each slab's far face, which DFT holds as they are. r²SCAN+rVV10 in our DFT code (PAW, 480 eV, dipole correction) relaxed up to 6 Å on each side of the interface, and the same atoms of each slab alone, for up to three pairs of endings. The values are those of the pair with the highest work of separation less the cost of its two cuts, which is the potential's less what the bare slabs gain in DFT. Band edges are those of the unstrained bulk crystals in HSE06, plus any spin–orbit shift, lined up by the atoms' potentials in each slab's middle, and followed to the interface along any field there. The spin–orbit shifts of PdSe₂ are HSE06's own, on that build. They're how far the whole zone's edges move, against the mean potential, when the coupling is turned on.", "check_against_measurements": {"summary": "The barriers were compared with published measurements on 249 pairs, whatever face was measured and with a pair's two barriers related by its measured gap, and were 0.45 eV off for electrons and 0.53 for holes (root mean square), with the largest misses on wide gaps. Their differences between two substrates under one metal beat predicting none, though for electrons only narrowly without the gaps of over 5 eV, but those between two metals on one substrate didn't: they were 0.44 eV off against 0.38, though 70% of those measured at 0.2 eV or more had the right sign. The works were compared with those of 62 pairs, mostly from liquid drops on ceramics or glass and then raised by 28% (the median by which the solid metals' calculated surface energies exceed their liquids' measured surface tensions), and were 0.76 J/m² too high on average, most of all on nitrides, SiC and diamond, and their differences were worse than predicting none (1.04 against 0.54 J/m²). The dipole is unchecked. Where two metals' barriers were calculated to differ by 0.65 eV or more, the measured difference was typically a third of that, so a ranking of metals is the calculation's, and may not hold in real contacts. The 25 electron barriers that were calculated at 0.6 eV or less, with 1.5 eV or more for holes, were 0.5 eV too low on average. About a fifth of the library was added after this comparison: most of its magnets, ordered alloys and semimetals, every crystal of over 24 atoms, and those with Pr, Nd or a noble gas. Eleven electron barriers with those metals, seven of them Cr's, were then 0.77 eV off, or 0.43 without Cr on BN, which was 2.2 eV too low. Three more were stopped unfinished.", "properties": {"electron barrier": {"bar": "missed, with an error in a change of substrate of 0.63 eV, against a bar of 0.40 and 1.31 for predicting no change", "least_change_taken_as_resolved": "0.65 eV"}, "hole barrier": {"bar": "missed, with an error in a change of substrate of 0.80 eV, against a bar of 0.40 and 1.71 for predicting no change", "least_change_taken_as_resolved": "0.8 eV"}}, "failed": {"a barrier's change between two metals on one substrate": "an error of 0.44 eV, against a bar of 0.40 and 0.38 for predicting no change", "work of separation": "an error in a change of 1.04 J/m², against a bar of 0.45 and 0.54 for predicting no change"}}, "known_limit": "Against measurements of liquid metals on crystals with a gap, this method's works of separation did worse than predicting no change. They are those of ideal, clean faces, and can be many times the measured ones, above all on diamond, SiC and nitrides.", "warnings": ["Nothing tests how far the two crystals would react in time, or whether this interface could be grown. Other faces, endings or oxygen contents can give very different values."], "caution": "Some of these results are doubtful; see the notes after them.", "substrate": {"formula": "PdSe2", "space_group": "Pbca", "lattice_lengths_A": [5.777, 5.901, 7.745], "face": "(001)", "cells_in_the_ending": 1, "outer_planes_before_relaxing": "Se₂, Pd₂ at 0.7 Å, Se₂ at 1.4 Å", "on_the_relaxed_bare_face": "each element's outermost atom lies at a depth of 0.0 Å for Se and 0.8 Å for Pd", "hse06_gap_eV": 0.6, "r2scan_rvv10_gap_without_spin_orbit_coupling_eV": 0.07, "spin_orbit_coupling_included": true, "bare_ionisation_energy_eV": 5.09, "bare_electron_affinity_eV": 4.49}, "film": {"formula": "Nb", "space_group": "Im-3m", "lattice_lengths_A": [3.294, 3.294, 3.294], "face": "(110)", "cells_in_the_ending": 1, "outer_planes_before_relaxing": "Nb, Nb at 2.3 Å", "note": "The lattice lengths are the unstrained crystal's, and the bare levels the strained film's.", "bare_work_function_eV": 4.69}, "fit": "9 cells of Nb(110) on 2 of PdSe₂(001), with [1-1-1] along [110], in 68.2 Å² and 117 atoms; the film is strained by +2.5% and −3.7% in the plane and +1.3% along its normal", "values": {"electron_barrier_eV": 0.36, "hole_barrier_eV": 0.24, "work_of_separation_J_per_m2": 2.87, "shortest_distance_across_A": 2.56, "interface_dipole_eV": -0.16}, "standard_errors": {"electron_barrier_eV": 0.2, "hole_barrier_eV": 0.2, "interface_dipole_eV": 0.2}, "definitions": {"electron_barrier_eV": "The substrate's conduction edge less the Fermi level.", "hole_barrier_eV": "The Fermi level less the substrate's valence edge.", "work_of_separation_J_per_m2": "The energy to part the interface into two relaxed slabs, with the film still strained.", "shortest_distance_across_A": "The shortest distance between an atom of the substrate and one of the film.", "interface_dipole_eV": "How far joining raises the film's levels against the substrate's, from where a common vacuum level puts them.", "standard_errors": "Rough allowances for tied endings, a field in a slab, charge in r²SCAN's bands or a semimetal's gap on the k-mesh. They aren't statistical, and leave out the method's own error."}, "search": ["the learned potential PET-MAD, with D3's dispersion, relaxed 32 placings, and has a work of separation of 2.94 J/m² for this one", "PdSe₂ ends, before relaxing and in one cell of its face, in Se₂, Pd₂ at 0.7 Å, Se₂ at 1.4 Å"], "other_endings": [], "bonding": "shortest distance across 2.56 Å (Nb–Se, the film's atom first); contacts within 1.17 times their covalent radii and 0.7 Å of both atoms' shortest: Nb–Se 22.0 per nm² at 2.56–3.26 Å, Nb–Pd 20.5 per nm² at 2.62–3.23 Å", "structure": {"cell_A": [[5.777, 5.901, 0.0], [-5.777, 5.901, 0.0], [0.0, 0.0, 46.08]], "symbols": "Se Se Pd Pd Se Se Se Se Pd Pd Se Se Se Se Pd Pd Se Se Se Se Pd Pd Se Se Se Se Pd Pd Se Se Se Se Pd Pd Se Se Se Se Pd Pd Se Se Se Se Pd Pd Se Se Se Se Pd Pd Se Se Se Se Pd Pd Se Se Se Se Pd Pd Se Se Se Se Pd Pd Se Se Nb Nb Nb Nb Nb Nb Nb Nb Nb Nb Nb Nb Nb Nb Nb Nb Nb Nb Nb Nb Nb Nb Nb Nb Nb Nb Nb Nb Nb Nb Nb Nb Nb Nb Nb Nb Nb Nb Nb Nb Nb Nb Nb Nb Nb", "substrate_atoms": 72, "positions_from_the_learned_potential_A": [[-0.63, 11.13, 6.92], [-2.25, 8.18, 6.92], [-2.86, 5.94, 7.7], [-0.02, 2.99, 7.71], [0.64, 0.72, 8.36], [2.25, 3.67, 8.36], [-2.25, 6.59, 10.73], [-0.64, 9.54, 10.73], [0.0, 0.0, 11.44], [2.89, 2.95, 11.44], [2.24, 5.2, 12.16], [0.65, 2.25, 12.16], [-0.65, 11.1, 14.59], [-2.24, 8.15, 14.59], [-2.89, 5.9, 15.31], [0.0, 2.95, 15.31], [0.65, 0.7, 16.03], [2.24, 3.65, 16.03], [-2.24, 6.6, 18.46], [-0.65, 9.55, 18.46], [0.0, 0.0, 19.18], [2.89, 2.95, 19.18], [2.24, 5.2, 19.9], [0.65, 2.25, 19.9], [-0.65, 11.1, 22.33], [-2.24, 8.15, 22.33], [-2.89, 5.9, 23.05], [0.0, 2.95, 23.05], [-5.11, 6.58, 23.74], [2.24, 3.63, 23.74], [-2.01, 6.44, 26.02], [-0.88, 9.75, 25.71], [-0.04, 10.49, 27.89], [-1.77, 8.41, 27.59], [1.68, 3.83, 27.87], [-4.06, 6.32, 27.84], [-0.63, 5.23, 6.92], [3.53, 8.18, 6.92], [2.92, 5.94, 7.7], [-0.02, 8.89, 7.71], [0.64, 6.62, 8.36], [-3.52, 3.67, 8.36], [3.53, 6.59, 10.73], [-0.64, 3.64, 10.73], [0.0, 5.9, 11.44], [2.89, 8.85, 11.44], [-3.53, 5.2, 12.16], [0.65, 8.15, 12.16], [-0.65, 5.2, 14.59], [3.53, 8.15, 14.59], [2.89, 5.9, 15.31], [0.0, 8.85, 15.31], [0.65, 6.6, 16.03], [-3.53, 3.65, 16.03], [3.53, 6.6, 18.46], [-0.65, 3.65, 18.46], [0.0, 5.9, 19.18], [2.89, 8.85, 19.18], [-3.53, 5.2, 19.9], [0.65, 8.15, 19.9], [-0.65, 5.2, 22.33], [3.53, 8.15, 22.33], [2.89, 5.9, 23.05], [0.0, 8.85, 23.05], [0.64, 6.59, 23.77], [-3.53, 3.63, 23.78], [3.8, 5.93, 25.89], [-0.69, 3.2, 25.66], [-0.51, 5.04, 27.29], [-0.84, 1.45, 27.58], [-2.74, 3.24, 27.85], [0.83, 7.06, 27.89], [-3.45, 4.74, 39.16], [2.65, 9.01, 36.91], [-3.45, 4.75, 34.54], [2.65, 9.0, 32.16], [-3.47, 4.75, 29.83], [-0.88, 3.43, 39.16], [-0.56, 1.79, 36.91], [-0.88, 3.44, 34.54], [-0.57, 1.84, 32.2], [-0.83, 3.44, 29.76], [0.4, 8.68, 39.16], [0.72, 7.04, 36.91], [0.4, 8.68, 34.54], [0.7, 7.05, 32.17], [0.36, 8.68, 29.85], [2.97, 7.36, 39.16], [3.29, 5.73, 36.91], [2.97, 7.37, 34.54], [3.27, 5.73, 32.21], [2.96, 7.4, 29.81], [5.54, 6.05, 39.16], [0.08, 10.32, 36.91], [5.54, 6.06, 34.54], [0.07, 10.31, 32.23], [5.48, 6.12, 30.04], [-1.52, 6.71, 39.16], [-1.2, 5.07, 36.91], [-1.52, 6.71, 34.54], [-1.2, 5.07, 32.13], [-1.5, 6.65, 29.71], [1.04, 5.4, 39.16], [1.37, 3.76, 36.91], [1.04, 5.4, 34.54], [1.38, 3.75, 32.18], [1.07, 5.4, 29.84], [3.61, 4.09, 39.16], [-1.84, 8.35, 36.91], [3.61, 4.09, 34.54], [-1.84, 8.33, 32.14], [3.63, 4.13, 29.85], [1.69, 2.12, 39.16], [-3.77, 6.38, 36.91], [1.69, 2.12, 34.54], [-3.74, 6.38, 32.17], [1.71, 2.11, 29.77]], "relaxed_positions_A": [[-0.63, 11.13, 6.92], [-2.25, 8.18, 6.92], [-2.86, 5.94, 7.7], [-0.02, 2.99, 7.71], [0.64, 0.72, 8.36], [2.25, 3.67, 8.36], [-2.25, 6.59, 10.73], [-0.64, 9.54, 10.73], [0.0, 0.0, 11.44], [2.89, 2.95, 11.44], [2.24, 5.2, 12.16], [0.65, 2.25, 12.16], [-0.65, 11.1, 14.59], [-2.24, 8.15, 14.59], [-2.89, 5.9, 15.31], [0.0, 2.95, 15.31], [0.65, 0.7, 16.03], [2.24, 3.65, 16.03], [-2.24, 6.6, 18.46], [-0.65, 9.55, 18.46], [0.0, 0.0, 19.18], [2.89, 2.95, 19.18], [2.24, 5.2, 19.9], [0.65, 2.25, 19.9], [-0.65, 11.1, 22.33], [-2.24, 8.15, 22.33], [-2.89, 5.9, 23.05], [0.0, 2.95, 23.05], [-5.11, 6.58, 23.76], [2.23, 3.64, 23.76], [-1.91, 6.44, 25.97], [-0.96, 9.82, 25.75], [-0.1, 10.48, 27.97], [-1.78, 8.37, 27.72], [1.74, 3.85, 27.91], [-4.09, 6.31, 27.88], [-0.63, 5.23, 6.92], [3.53, 8.18, 6.92], [2.92, 5.94, 7.7], [-0.02, 8.89, 7.71], [0.64, 6.62, 8.36], [-3.52, 3.67, 8.36], [3.53, 6.59, 10.73], [-0.64, 3.64, 10.73], [0.0, 5.9, 11.44], [2.89, 8.85, 11.44], [-3.53, 5.2, 12.16], [0.65, 8.15, 12.16], [-0.65, 5.2, 14.59], [3.53, 8.15, 14.59], [2.89, 5.9, 15.31], [0.0, 8.85, 15.31], [0.65, 6.6, 16.03], [-3.53, 3.65, 16.03], [3.53, 6.6, 18.46], [-0.65, 3.65, 18.46], [0.0, 5.9, 19.18], [2.89, 8.85, 19.18], [-3.53, 5.2, 19.9], [0.65, 8.15, 19.9], [-0.65, 5.2, 22.33], [3.53, 8.15, 22.33], [2.89, 5.9, 23.05], [0.0, 8.85, 23.05], [0.64, 6.6, 23.78], [-3.54, 3.64, 23.79], [3.78, 6.03, 25.93], [-0.65, 3.18, 25.64], [-0.4, 5.02, 27.28], [-0.81, 1.47, 27.7], [-2.7, 3.25, 27.93], [0.81, 7.1, 27.96], [-3.5, 4.74, 39.23], [2.6, 9.01, 36.98], [-3.5, 4.75, 34.61], [2.61, 9.01, 32.24], [-3.56, 4.72, 29.9], [-0.93, 3.43, 39.23], [-0.61, 1.8, 36.98], [-0.93, 3.44, 34.61], [-0.63, 1.83, 32.27], [-0.85, 3.46, 29.84], [0.35, 8.68, 39.23], [0.67, 7.04, 36.98], [0.35, 8.68, 34.61], [0.68, 7.04, 32.25], [0.3, 8.67, 29.92], [2.92, 7.37, 39.23], [3.24, 5.73, 36.98], [2.92, 7.37, 34.61], [3.23, 5.74, 32.27], [2.93, 7.38, 29.87], [5.48, 6.05, 39.23], [0.03, 10.32, 36.98], [5.48, 6.06, 34.61], [0.02, 10.31, 32.3], [5.48, 6.13, 30.08], [-1.58, 6.71, 39.23], [-1.25, 5.07, 36.98], [-1.58, 6.72, 34.61], [-1.24, 5.08, 32.21], [-1.57, 6.65, 29.81], [0.99, 5.4, 39.23], [1.31, 3.76, 36.98], [0.99, 5.4, 34.61], [1.32, 3.75, 32.26], [1.03, 5.39, 29.91], [3.56, 4.09, 39.23], [-1.9, 8.35, 36.98], [3.56, 4.09, 34.61], [-1.89, 8.34, 32.23], [3.6, 4.15, 29.92], [1.63, 2.12, 39.23], [-3.82, 6.39, 36.98], [1.63, 2.13, 34.61], [-3.8, 6.39, 32.25], [1.67, 2.13, 29.82]], "largest_force_eV_per_A": 0.048}, "notes_on_the_results": {"warnings": ["The Fermi level has reached r²SCAN's own valence band, whose carriers hold it back, so the barriers are less sure. The edges are read just behind the relaxed atoms.", "The joined cell has rearranged, moving an atom of Pd in PdSe₂ by 2.7 Å, and another search could end elsewhere.", "The comparison with measurements had no search of the whole zone, and took every spin–orbit shift from r²SCAN, so it doesn't test how the edges of PdSe₂ are found here."]}, "run_times": ["structure search with the learned potential PET-MAD and D3 (117 atoms): 210 s on 16 vCPUs (AMD EPYC).", "r²SCAN+rVV10 potentials and edges of a bulk crystal in our DFT code (12 atoms): 7 s on 16 vCPUs (AMD EPYC).", "HSE06 band edges of a bulk crystal in our DFT code (12 atoms): 19 s on 16 vCPUs (AMD EPYC).", "r²SCAN+rVV10 relaxation of a slab in our DFT code, 3 runs (45 to 117 atoms): 24 to 355 s each on 16 vCPUs (AMD EPYC, Intel Xeon).", "r²SCAN+rVV10 single point of a slab in our DFT code, 3 runs (45 to 117 atoms): 14 to 327 s each on 16 vCPUs (AMD EPYC).", "HSE06 band edges of PdSe₂, at listed points and over the zone, in our DFT code (12 atoms): 21 s on 16 vCPUs (AMD EPYC).", "HSE06 band edges of PdSe₂ over the zone, without and with spin–orbit coupling, each started from r²SCAN, in our DFT code (12 atoms): 339 s on 16 vCPUs (Intel Xeon)."]}